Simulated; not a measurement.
{"formula": "Ba6Sr23", "space_group": "Fm-3m", "property": "magnetic ground state among collinear orders", "method": {"name": "r²SCAN", "program": "dft", "known_error": "On metals with no moment on V to Ni or in an f shell in our tests, it told rightly whether a magnet has a net moment or is an antiferromagnet in 4 of 7, gave moments to 7 of 18 that have no magnetic order, and made weak magnets' moments several times too large. Its competing phases and elements may have used any of our builds. Put on one zero, their energies agreed within 0.13 meV per atom in nine of ten, but about one magnetic run in fifty ended in another state."}, "notes": ["The moments are spins alone, and a site's is that within a sphere whose radius is about 0.4 of its atom's shortest bond.", "A label such as Sr1 counts that element's sites, in the structure's order.", "The polarisation is averaged over about 0.1 eV."], "caution": "Some of these results are doubtful; see the notes after them.", "values": {"magnetic_order": "ferromagnetic", "kind_of_order_is_decided_in_this_method": true, "net_moment_μB_per_formula_unit": 2.06, "magnetisation_T": 0.013, "site_moments_μB": {"Sr1": 0.34, "Sr4": 0.04}, "spin_polarisation_at_fermi_level_percent": 11, "list_of_orders": [{"order": "parallel spins", "energy_meV_per_magnetic_atom": 0}, {"order": "spins opposed in 1/4 of the Sr1–Sr1 pairs at 13.67 Å", "energy_meV_per_magnetic_atom": 191}, {"order": "spins opposed in half of the Sr1–Sr1 pairs at 13.67 Å", "energy_meV_per_magnetic_atom": 417}, {"order": "no moments", "energy_meV_per_magnetic_atom": 800}]}, "structure": {"cell": {"a": 19.333}, "sites": [["Ba", "24e", 0.3003, 0, 0], ["Sr", "4a", 0, 0, 0], ["Sr", "24d", 0, 0.25, 0.25], ["Sr", "32f", 0.1186, 0.1186, 0.1186], ["Sr", "32f", 0.3297, 0.3297, 0.3297]], "relaxed_in": "r²SCAN", "starting_structure": "a guess, made by putting other elements into another crystal's structure, and relaxing or resizing it with learned potentials"}, "ground_state": {"method": "r²SCAN", "program": "dft", "energy_above_hull_meV_per_atom": 65}, "notes_on_the_results": {"notes": ["By their coarse meshes of k-points, the list's energies can be several meV off.", "DFT often gives a metal weak moments that the real one lacks, so this one's may not be real.", "This is the lowest state found from five collinear starts. The list's distances and energies, per magnetic atom, are from rougher runs with fewer k-points, on the structure relaxed from parallel spins. With the two compared states relaxed and with the full k-points, the best other state (spins opposed in half of the pairs at 13.67 Å) lies 188 meV per magnetic atom higher. Most of the moment lies outside the spheres of the atoms that count as magnetic, so these energies aren't couplings between those atoms' spins. The atoms that count as magnetic here are 4% of the Sr.", "The best other state, which lay at +417 meV per magnetic atom in the rougher runs, has relaxed into a structure that differs from the ground state's by shifts of up to 0.14 Å. A start with parallel spins that is relaxed from there reaches no clearly lower form."]}}